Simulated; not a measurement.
{"material": "R-3m NiBr₂(0001) on P4₂/nmc HfO₂(101)", "family": "junctions of semiconductors and insulators", "design": {"substrate": "HfO2 P4_2/nmc", "film": "NiBr2", "fit": 1}, "method": "One abrupt interface between two stoichiometric slabs in vacuum, at 0 K, with the film strained to the substrate. Indices are on the axes of each space group's standard setting. Each crystal was relaxed beforehand in r²SCAN+rVV10 in VASP. The learned potential PET-MAD ranked its faces and endings, and with D3 chose the arrangement, and but for magnetic metals and some other magnets set the film's thinning and inner displacements and each slab's far face, which DFT holds as they are. r²SCAN+rVV10 in our DFT code (PAW, 480 eV, dipole correction) relaxed up to 6 Å on each side of the interface, and the same atoms of each slab alone, for up to three pairs of endings. The values are those of the pair with the highest work of separation less the cost of its two cuts, which is the potential's less what the bare slabs gain in DFT. Band edges are those of the unstrained bulk crystals in HSE06, plus any spin–orbit shift from r²SCAN in VASP, lined up by the atoms' potentials in each slab's middle, and followed to the interface along any field there.", "check_against_measurements": {"summary": "The valence offsets were compared with published measurements on 103 pairs, whatever face was measured, and the conduction offsets on 40, many of them derived from measured gaps. They were 0.91 and 0.93 eV off (root mean square). Half of the valence offsets were within 0.38 eV, but 19 missed by over 1 eV, and the worst by 3.9 eV. Sorted afterwards, those with a face that is said to be made neutral by a partly filled plane, or with a warning of a field, did no better than predicting no change, and those with a gap of over 6 eV were about 1.2 eV off. The work and the dipole are unchecked. About a fifth of the library was added after this comparison: most of its magnets, ordered alloys and semimetals, every crystal of over 24 atoms, and those with Pr, Nd or a noble gas.", "properties": {"valence offset": {"bar": "missed, with a mean error in a change of 0.92 eV, against a bar of 0.35 and 1.76 for predicting no change", "least_change_taken_as_resolved": "0.95 eV"}, "conduction offset": {"bar": "missed, with a mean error in a change of 0.70 eV, against a bar of 0.35 and 1.42 for predicting no change", "least_change_taken_as_resolved": "0.95 eV"}}}, "known_limit": "Our DFT code often warns that a k-mesh, which is shifted off Γ, lacks the crystal's symmetry. For 107 bulk crystals with that warning, the HSE06 gaps were within 0.1 eV of VASP's. Its effect on the slabs is untested.", "warnings": ["HSE06 can miss a magnet's gap by over 1 eV. It makes those of iron(III)'s and chromium(III)'s oxides too wide, and those of manganese(II)'s compounds too narrow.", "Nothing tests how far the two crystals would react in time, or whether this interface could be grown. Other faces, endings or oxygen contents can give very different values."], "substrate": {"formula": "HfO2", "space_group": "P4_2/nmc", "lattice_lengths_A": [3.564, 3.564, 5.152], "face": "(101)", "cells_in_the_ending": 1, "outer_planes_before_relaxing": "O₂, Hf₂ at 0.9 Å, O₂ at 1.6 Å, O₂ at 3.1 Å", "on_the_relaxed_bare_face": "each element's outermost atom lies at a depth of 0.0 Å for O and 0.8 Å for Hf", "hse06_gap_eV": 6.3, "r2scan_rvv10_gap_without_spin_orbit_coupling_eV": 5.16, "spin_orbit_coupling_included": true, "bare_ionisation_energy_eV": 8.32, "bare_electron_affinity_eV": 2.02}, "film": {"formula": "NiBr2", "space_group": "R-3m", "lattice_lengths_A": [3.643, 3.643, 18.213], "face": "(0001)", "cells_in_the_ending": 1, "outer_planes_before_relaxing": "Br, Ni at 1.4 Å, Br at 2.8 Å", "on_the_relaxed_bare_face": "each element's outermost atom lies at a depth of 0.0 Å for Br and 1.4 Å for Ni", "note": "The lattice lengths are the unstrained crystal's, and the bare levels the strained film's.", "hse06_gap_eV": 3.28, "r2scan_rvv10_gap_without_spin_orbit_coupling_eV": 1.82, "spin_orbit_coupling_included": true, "bare_ionisation_energy_eV": 7.11, "bare_electron_affinity_eV": 3.83}, "fit": "2 cells of NiBr₂(0001) on 1 of HfO₂(101), with [11-20] along [010], in 22.3 Å² and 60 atoms; the film is strained by −0.7% and −2.2% in the plane and +1.6% along its normal", "values": {"valence_offset_eV": 0.71, "conduction_offset_eV": -2.31, "work_of_separation_J_per_m2": 0.38, "shortest_distance_across_A": 3.33, "interface_dipole_eV": -0.5, "alignment": "straddling (type I), with the lower conduction edge in NiBr₂ and the higher valence edge in NiBr₂"}, "standard_errors": {}, "definitions": {"valence_offset_eV": "The film's valence edge less the substrate's.", "conduction_offset_eV": "The film's conduction edge less the substrate's.", "work_of_separation_J_per_m2": "The energy to part the interface into two relaxed slabs, with the film still strained.", "shortest_distance_across_A": "The shortest distance between an atom of the substrate and one of the film.", "interface_dipole_eV": "How far joining raises the film's levels against the substrate's, from where a common vacuum level puts them."}, "search": ["the learned potential PET-MAD, with D3's dispersion, relaxed 32 placings, and has a work of separation of 0.39 J/m² for this one", "HfO₂ ends, before relaxing and in one cell of its face, in O₂, Hf₂ at 0.9 Å, O₂ at 1.6 Å, O₂ at 3.1 Å", "NiBr₂ ends, before relaxing and in one cell of its face, in Br, Ni at 1.4 Å, Br at 2.8 Å", "the potential has no spin, and was given Mg in place of Ni", "in the search, magnetic NiBr₂ kept its bulk's structure throughout"], "other_endings": [], "bonding": "shortest distance across 3.33 Å (Br–O, the film's atom first); contacts within 1.17 times their covalent radii and 0.7 Å of both atoms' shortest: none", "magnetism": ["bulk NiBr₂ is antiferromagnetic, with 1.5 µB on Ni, which came lowest from 4 collinear starts in VASP's r²SCAN before it was relaxed, by 5 meV for each magnetic atom; longer and non-collinear orders weren't tried, and the real crystal's may differ", "in our DFT code's spheres, which differ from VASP's, its magnetic atoms nearest the interface have 1.5 µB on Ni, against 1.5 µB on Ni at the bare face; inside the slab they have 1.5 µB on Ni", "NiBr₂'s cells are counted as magnetic ones, and its slab's moments needn't cancel", "NiBr₂'s spin–orbit shifts are for one arbitrary direction of its spins", "with spins started as in the bulk, the joined cell has 4.0 µB, and its parts 4.0"], "moments_of_the_structures_atoms_bohr_magnetons": [-0.0, -0.0, 0.0, 0.0, -0.0, -0.0, -0.0, -0.0, 0.0, 0.0, -0.0, -0.0, -0.0, -0.0, 0.0, 0.0, -0.0, -0.0, -0.0, -0.0, 0.0, 0.0, -0.0, -0.0, -0.0, -0.0, 0.0, 0.0, 0.0, 0.0, 0.0, 0.0, -0.0, 0.0, 0.0, 0.0, 0.0, 0.0, 0.0, 0.0, 0.01, 0.01, 0.18, 1.53, 0.17, -0.17, -1.53, -0.17, 0.17, 1.52, 0.18, 0.18, 1.53, 0.17, -0.17, -1.53, -0.17, 0.17, 1.53, 0.17], "structure": {"cell_A": [[3.564, 0.0, 0.0], [0.0, 6.265, 0.0], [0.0, 0.0, 50.4]], "symbols": "O O Hf Hf O O O O Hf Hf O O O O Hf Hf O O O O Hf Hf O O O O Hf Hf O O O O Hf Hf O O O O Hf Hf O O Br Ni Br Br Ni Br Br Ni Br Br Ni Br Br Ni Br Br Ni Br", "substrate_atoms": 42, "positions_from_the_learned_potential_A": [[1.77, 5.68, 6.61], [0.0, 2.24, 6.81], [0.01, 4.52, 7.54], [1.78, 1.3, 7.44], [1.79, 3.64, 8.13], [3.56, 0.11, 8.37], [1.78, 1.51, 9.51], [0.0, 4.26, 9.77], [0.0, 0.28, 10.41], [1.78, 3.38, 10.37], [1.78, 5.68, 11.0], [0.0, 2.15, 11.26], [1.78, 3.57, 12.45], [0.0, 0.02, 12.74], [0.0, 2.3, 13.33], [1.78, 5.43, 13.33], [1.78, 1.45, 13.92], [0.0, 4.17, 14.2], [1.78, 5.59, 15.39], [0.0, 2.05, 15.67], [0.0, 4.33, 16.26], [1.78, 1.2, 16.26], [1.78, 3.47, 16.85], [0.0, 6.2, 17.14], [1.78, 1.36, 18.32], [0.0, 4.08, 18.6], [0.0, 0.09, 19.19], [1.78, 3.22, 19.19], [1.78, 5.5, 19.78], [0.0, 1.96, 20.07], [1.78, 3.37, 21.26], [0.0, 6.11, 21.53], [0.0, 2.14, 22.15], [1.78, 5.25, 22.11], [1.79, 1.26, 22.75], [3.56, 4.01, 23.0], [1.77, 5.41, 24.15], [0.01, 1.89, 24.4], [3.56, 4.22, 25.07], [1.8, 1.0, 24.98], [1.78, 3.28, 25.7], [3.55, 6.1, 25.89], [1.78, 3.1, 43.79], [3.56, 4.15, 42.35], [1.78, 5.19, 40.91], [3.56, 4.15, 37.62], [1.78, 5.19, 36.18], [1.78, 3.1, 34.74], [1.78, 5.19, 31.46], [1.78, 3.1, 30.02], [3.56, 4.15, 28.57], [3.56, 6.24, 43.79], [1.78, 1.01, 42.35], [3.56, 2.06, 40.91], [1.78, 1.01, 37.62], [3.56, 2.06, 36.18], [3.56, 6.24, 34.74], [3.56, 2.06, 31.46], [3.56, 6.24, 30.02], [1.78, 1.01, 28.57]], "relaxed_positions_A": [[1.77, 5.68, 6.61], [0.0, 2.24, 6.81], [0.01, 4.52, 7.54], [1.78, 1.3, 7.44], [1.79, 3.64, 8.13], [3.56, 0.11, 8.37], [1.78, 1.51, 9.51], [0.0, 4.26, 9.77], [0.0, 0.28, 10.41], [1.78, 3.38, 10.37], [1.78, 5.68, 11.0], [0.0, 2.15, 11.26], [1.78, 3.57, 12.45], [0.0, 0.02, 12.74], [0.0, 2.3, 13.33], [1.78, 5.43, 13.33], [1.78, 1.45, 13.92], [0.0, 4.17, 14.2], [1.78, 5.59, 15.39], [0.0, 2.05, 15.67], [0.0, 4.33, 16.26], [1.78, 1.2, 16.26], [1.78, 3.47, 16.85], [0.0, 6.2, 17.14], [1.78, 1.36, 18.32], [0.0, 4.08, 18.6], [0.0, 0.09, 19.19], [1.78, 3.22, 19.19], [1.78, 5.5, 19.78], [0.0, 1.96, 20.07], [1.78, 3.37, 21.26], [0.0, 6.12, 21.53], [0.0, 2.14, 22.15], [1.78, 5.25, 22.11], [1.79, 1.26, 22.75], [3.56, 4.02, 23.0], [1.77, 5.4, 24.16], [0.0, 1.89, 24.4], [3.56, 4.22, 25.07], [1.79, 1.01, 24.98], [1.78, 3.28, 25.69], [3.55, 6.1, 25.89], [1.78, 3.11, 43.78], [3.56, 4.15, 42.34], [1.78, 5.19, 40.9], [3.56, 4.15, 37.61], [1.78, 5.19, 36.17], [1.78, 3.11, 34.73], [1.78, 5.19, 31.44], [1.78, 3.1, 30.01], [3.56, 4.14, 28.58], [3.56, 6.24, 43.78], [1.78, 1.02, 42.34], [3.56, 2.06, 40.9], [1.78, 1.02, 37.61], [3.56, 2.06, 36.17], [3.56, 6.24, 34.73], [3.56, 2.05, 31.45], [3.56, 6.24, 30.0], [1.78, 1.02, 28.56]], "largest_force_eV_per_A": 0.027}, "run_times": ["structure search with the learned potential PET-MAD and D3 (60 atoms): 96 s on 16 vCPUs (AMD EPYC).", "r²SCAN+rVV10 potentials and edges of a bulk crystal in our DFT code, 2 runs (6 atoms): 4 to 11 s each on 16 vCPUs (AMD EPYC, Intel Xeon).", "HSE06 band edges of a bulk crystal in our DFT code, 2 runs (6 atoms): 7 to 20 s each on 16 vCPUs (AMD EPYC, Intel Xeon).", "r²SCAN+rVV10 relaxation of a slab in our DFT code, 3 runs (18 to 60 atoms): 13 to 410 s each on 16 vCPUs (AMD EPYC, Intel Xeon).", "r²SCAN+rVV10 single point of a slab in our DFT code, 3 runs (18 to 60 atoms): 8 to 162 s each on 16 vCPUs (AMD EPYC, Intel Xeon)."]}